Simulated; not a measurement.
{"material": "F-43m InSb(110) on P2₁/c Pb₂O₃(100)", "family": "junctions of semiconductors and insulators", "design": {"substrate": "Pb2O3", "film": "InSb", "fit": 1}, "method": "One abrupt interface between two stoichiometric slabs in vacuum, at 0 K, with the film strained to the substrate. Indices are on the axes of each space group's standard setting. Each crystal was relaxed beforehand in r²SCAN+rVV10 in VASP. The learned potential PET-MAD ranked its faces and endings, and with D3 chose the arrangement, and but for magnetic metals and some other magnets set the film's thinning and inner displacements and each slab's far face, which DFT holds as they are. r²SCAN+rVV10 in our DFT code (PAW, 480 eV, dipole correction) relaxed up to 6 Å on each side of the interface, and the same atoms of each slab alone, for up to three pairs of endings. The values are those of the pair with the highest work of separation less the cost of its two cuts, which is the potential's less what the bare slabs gain in DFT. Band edges are those of the unstrained bulk crystals in HSE06, plus any spin–orbit shift from r²SCAN in VASP, lined up by the atoms' potentials in each slab's middle, and followed to the interface along any field there.", "check_against_measurements": {"summary": "The valence offsets were compared with published measurements on 103 pairs, whatever face was measured, and the conduction offsets on 40, many of them derived from measured gaps. They were 0.91 and 0.93 eV off (root mean square). Half of the valence offsets were within 0.38 eV, but 19 missed by over 1 eV, and the worst by 3.9 eV. Sorted afterwards, those with a face that is said to be made neutral by a partly filled plane, or with a warning of a field, did no better than predicting no change, and those with a gap of over 6 eV were about 1.2 eV off. The work and the dipole are unchecked. About a fifth of the library was added after this comparison: most of its magnets, ordered alloys and semimetals, every crystal of over 24 atoms, and those with Pr, Nd or a noble gas.", "properties": {"valence offset": {"bar": "missed, with a mean error in a change of 0.92 eV, against a bar of 0.35 and 1.76 for predicting no change", "least_change_taken_as_resolved": "0.95 eV"}, "conduction offset": {"bar": "missed, with a mean error in a change of 0.70 eV, against a bar of 0.35 and 1.42 for predicting no change", "least_change_taken_as_resolved": "0.95 eV"}}}, "known_limit": "Our DFT code often warns that a k-mesh, which is shifted off Γ, lacks the crystal's symmetry. For 107 bulk crystals with that warning, the HSE06 gaps were within 0.1 eV of VASP's. Its effect on the slabs is untested.", "warnings": ["Nothing tests how far the two crystals would react in time, or whether this interface could be grown. Other faces, endings or oxygen contents can give very different values."], "caution": "Some of these results are doubtful; see the notes after them.", "substrate": {"formula": "Pb2O3", "space_group": "P2_1/c", "lattice_lengths_A": [7.562, 5.659, 7.824], "face": "(100)", "cells_in_the_ending": 1, "outer_planes_before_relaxing": "Pb₂O₂, O₂ at 1.4 Å, Pb₂O₂ at 2.2 Å", "on_the_relaxed_bare_face": "each element's outermost atom lies at a depth of 0.0 Å for Pb and 0.1 Å for O", "hse06_gap_eV": 1.99, "r2scan_rvv10_gap_without_spin_orbit_coupling_eV": 1.41, "spin_orbit_coupling_included": true, "bare_ionisation_energy_eV": 6.08, "bare_electron_affinity_eV": 4.09}, "film": {"formula": "InSb", "space_group": "F-43m", "lattice_lengths_A": [6.528, 6.528, 6.528], "face": "(110)", "cells_in_the_ending": 1, "outer_planes_before_relaxing": "InSb, InSb at 2.3 Å", "on_the_relaxed_bare_face": "each element's outermost atom lies at a depth of 0.0 Å for Sb and 0.8 Å for In", "note": "The lattice lengths are the unstrained crystal's, and the bare levels the strained film's.", "hse06_gap_eV": 0.09, "r2scan_rvv10_gap_without_spin_orbit_coupling_eV": 0.09, "spin_orbit_coupling_included": true, "bare_ionisation_energy_eV": 4.55, "bare_electron_affinity_eV": 4.46}, "fit": "3 cells of InSb(110) on 2 of Pb₂O₃(100), with [1-1-2] along [001], in 88.5 Å² and 220 atoms; the film is strained by +0.1% and −2.1% in the plane and +1.0% along its normal", "values": {"valence_offset_eV": 1.85, "conduction_offset_eV": -0.04, "work_of_separation_J_per_m2": 0.5, "shortest_distance_across_A": 1.97, "interface_dipole_eV": 0.33, "alignment": "between types I and II, as the two conduction edges are nearly level"}, "standard_errors": {}, "definitions": {"valence_offset_eV": "The film's valence edge less the substrate's.", "conduction_offset_eV": "The film's conduction edge less the substrate's.", "work_of_separation_J_per_m2": "The energy to part the interface into two relaxed slabs, with the film still strained.", "shortest_distance_across_A": "The shortest distance between an atom of the substrate and one of the film.", "interface_dipole_eV": "How far joining raises the film's levels against the substrate's, from where a common vacuum level puts them."}, "search": ["the learned potential PET-MAD, with D3's dispersion, relaxed 32 placings, and has a work of separation of 0.57 J/m² for this one", "Pb₂O₃ ends, before relaxing and in one cell of its face, in Pb₂O₂, O₂ at 1.4 Å, Pb₂O₂ at 2.2 Å", "InSb ends, before relaxing and in one cell of its face, in InSb, InSb at 2.3 Å"], "other_endings": [], "bonding": "shortest distance across 1.97 Å (Sb–O, the film's atom first); contacts within 1.17 times their covalent radii and 0.7 Å of both atoms' shortest: Sb–O 1.1 per nm² at 1.97 Å, In–O 3.4 per nm² at 2.14–2.20 Å, Sb–Pb 2.3 per nm² at 3.13–3.29 Å, In–Pb 1.1 per nm² at 3.31 Å", "structure": {"cell_A": [[0.0, 7.824, 0.0], [-11.317, 0.0, 0.0], [0.0, 0.0, 64.0]], "symbols": "Pb Pb O O O O Pb Pb O O O O Pb Pb O O O O Pb Pb Pb Pb O O O O Pb Pb O O O O Pb Pb O O O O Pb Pb Pb Pb O O O O Pb Pb O O O O Pb Pb O O O O Pb Pb Pb Pb O O O O Pb Pb O O O O Pb Pb O O O O Pb Pb Pb Pb O O O O Pb Pb O O O O Pb Pb O O O O Pb Pb Pb Pb O O O O Pb Pb O O O O Pb Pb O O O O Pb Pb Pb Pb O O O O Pb Pb O O O O Pb Pb O O O O Pb Pb Pb Pb O O O O Pb Pb O O O O Pb Pb O O O O Pb Pb In Sb In Sb In Sb In Sb In Sb In Sb In Sb In Sb In Sb In Sb In Sb In Sb In Sb In Sb In Sb In Sb In Sb In Sb In Sb In Sb In Sb In Sb In Sb In Sb In Sb In Sb In Sb In Sb In Sb In Sb", "substrate_atoms": 160, "positions_from_the_learned_potential_A": [[-1.39, 6.91, 7.19], [-1.44, 3.0, 7.19], [-3.37, 7.8, 7.3], [-5.12, 3.89, 7.31], [-0.59, 1.15, 8.41], [-2.24, 5.06, 8.41], [-4.25, 4.34, 9.09], [-4.23, 0.43, 9.09], [-3.11, 2.39, 9.25], [-5.38, 6.3, 9.26], [-2.46, 7.55, 10.33], [-0.37, 3.63, 10.33], [-1.44, 5.57, 10.43], [-1.39, 1.66, 10.43], [-5.09, 0.9, 11.04], [-3.39, 4.81, 11.04], [-2.11, 2.05, 12.37], [-0.72, 5.96, 12.37], [-4.3, 2.69, 12.5], [-4.19, 6.61, 12.5], [-1.36, 4.28, 14.05], [-1.47, 0.37, 14.05], [-3.55, 4.93, 14.17], [-4.94, 1.01, 14.17], [-0.52, 6.1, 15.42], [-2.31, 2.19, 15.42], [-4.22, 1.35, 16.13], [-4.27, 5.27, 16.13], [-3.21, 7.21, 16.29], [-5.28, 3.3, 16.29], [-2.45, 4.62, 17.22], [-0.38, 0.71, 17.22], [-1.44, 2.66, 17.37], [-1.39, 6.57, 17.37], [-5.14, 5.74, 18.09], [-3.35, 1.83, 18.09], [-2.11, 6.91, 19.33], [-0.72, 3.0, 19.33], [-4.3, 7.56, 19.46], [-4.19, 3.65, 19.46], [-1.36, 1.32, 21.0], [-1.47, 5.23, 21.0], [-3.55, 1.97, 21.13], [-4.94, 5.88, 21.13], [-0.52, 3.14, 22.38], [-2.31, 7.05, 22.38], [-4.22, 6.22, 23.09], [-4.27, 2.31, 23.09], [-3.21, 4.26, 23.25], [-5.28, 0.34, 23.25], [-2.45, 1.66, 24.18], [-0.38, 5.58, 24.18], [-1.44, 7.52, 24.33], [-1.39, 3.61, 24.33], [-5.14, 2.78, 25.04], [-3.35, 6.69, 25.04], [-2.11, 3.95, 26.29], [-0.72, 0.04, 26.29], [-4.3, 4.6, 26.42], [-4.19, 0.69, 26.42], [-1.36, 6.18, 27.96], [-1.47, 2.27, 27.96], [-3.55, 6.83, 28.09], [-4.94, 2.92, 28.09], [-0.55, 0.17, 29.41], [-2.29, 4.1, 29.45], [-4.23, 3.26, 30.03], [-4.21, 7.18, 30.05], [-3.18, 1.3, 30.3], [-5.23, 5.21, 30.35], [-2.46, 6.52, 31.29], [-0.36, 2.63, 31.31], [-1.51, 4.5, 31.43], [-1.39, 0.68, 31.43], [-5.01, 7.77, 32.14], [-3.42, 3.61, 32.08], [-2.26, 1.05, 33.47], [-0.85, 5.04, 33.42], [-4.47, 1.95, 33.23], [-4.15, 5.92, 33.3], [-7.05, 6.91, 7.19], [-7.1, 3.0, 7.19], [-9.03, 7.8, 7.3], [-10.78, 3.89, 7.31], [-6.25, 1.15, 8.41], [-7.9, 5.06, 8.41], [-9.91, 4.34, 9.09], [-9.89, 0.43, 9.09], [-8.76, 2.39, 9.25], [-11.04, 6.3, 9.26], [-8.12, 7.55, 10.33], [-6.02, 3.63, 10.33], [-7.1, 5.57, 10.43], [-7.05, 1.66, 10.43], [-10.75, 0.9, 11.04], [-9.05, 4.81, 11.04], [-7.77, 2.05, 12.37], [-6.38, 5.96, 12.37], [-9.96, 2.69, 12.5], [-9.85, 6.61, 12.5], [-7.02, 4.28, 14.05], [-7.13, 0.37, 14.05], [-9.21, 4.93, 14.17], [-10.6, 1.01, 14.17], [-6.18, 6.1, 15.42], [-7.97, 2.19, 15.42], [-9.88, 1.35, 16.13], [-9.93, 5.27, 16.13], [-8.87, 7.21, 16.29], [-10.94, 3.3, 16.29], [-8.11, 4.62, 17.22], [-6.04, 0.71, 17.22], [-7.1, 2.66, 17.37], [-7.05, 6.57, 17.37], [-10.8, 5.74, 18.09], [-9.0, 1.83, 18.09], [-7.77, 6.91, 19.33], [-6.38, 3.0, 19.33], [-9.96, 7.56, 19.46], [-9.85, 3.65, 19.46], [-7.02, 1.32, 21.0], [-7.13, 5.23, 21.0], [-9.21, 1.97, 21.13], [-10.6, 5.88, 21.13], [-6.18, 3.14, 22.38], [-7.97, 7.05, 22.38], [-9.88, 6.22, 23.09], [-9.93, 2.31, 23.09], [-8.87, 4.26, 23.25], [-10.94, 0.34, 23.25], [-8.11, 1.66, 24.18], [-6.04, 5.58, 24.18], [-7.1, 7.52, 24.33], [-7.05, 3.61, 24.33], [-10.8, 2.78, 25.04], [-9.0, 6.69, 25.04], [-7.77, 3.95, 26.29], [-6.38, 0.04, 26.29], [-9.96, 4.6, 26.42], [-9.85, 0.69, 26.42], [-7.02, 6.18, 27.96], [-7.13, 2.27, 27.96], [-9.21, 6.83, 28.09], [-10.6, 2.92, 28.09], [-6.12, 0.16, 29.47], [-7.94, 4.03, 29.45], [-9.89, 3.22, 30.08], [-9.94, 7.26, 29.99], [-8.82, 1.28, 30.25], [-10.83, 5.24, 30.66], [-8.17, 6.47, 31.1], [-5.98, 2.55, 31.4], [-7.08, 4.53, 31.39], [-7.06, 0.54, 31.38], [-10.76, 7.8, 32.06], [-8.95, 3.54, 32.09], [-7.82, 0.51, 33.42], [-6.38, 5.28, 33.24], [-9.66, 1.86, 33.51], [-10.05, 5.77, 32.9], [-0.37, 0.11, 55.99], [-9.02, 0.29, 56.81], [-0.67, 4.47, 54.27], [-1.62, 1.82, 54.17], [-0.64, 0.51, 51.88], [-9.14, 0.48, 51.88], [-0.64, 4.42, 49.55], [-1.59, 1.78, 49.55], [-0.64, 0.51, 47.22], [-9.14, 0.48, 47.22], [-0.64, 4.42, 44.89], [-1.59, 1.78, 44.89], [-0.64, 0.51, 42.56], [-9.14, 0.48, 42.56], [-0.64, 4.42, 40.23], [-1.59, 1.78, 40.23], [-0.45, 0.39, 37.93], [-8.98, 0.21, 37.63], [-0.58, 4.32, 35.41], [-1.49, 1.63, 35.28], [-4.14, 5.33, 55.99], [-1.47, 5.51, 56.81], [-4.45, 1.86, 54.27], [-5.39, 7.03, 54.17], [-4.41, 5.72, 51.88], [-1.59, 5.69, 51.88], [-4.41, 1.81, 49.55], [-5.37, 6.99, 49.55], [-4.41, 5.72, 47.22], [-1.59, 5.69, 47.22], [-4.41, 1.81, 44.89], [-5.37, 6.99, 44.89], [-4.41, 5.72, 42.56], [-1.59, 5.69, 42.56], [-4.41, 1.81, 40.23], [-5.37, 6.99, 40.23], [-4.27, 5.69, 38.05], [-1.52, 5.59, 37.8], [-4.09, 1.87, 36.34], [-5.16, 7.2, 35.96], [-7.91, 2.72, 55.99], [-5.24, 2.9, 56.81], [-8.22, 7.07, 54.27], [-9.16, 4.43, 54.17], [-8.19, 3.11, 51.88], [-5.37, 3.08, 51.88], [-8.19, 7.03, 49.55], [-9.14, 4.39, 49.55], [-8.19, 3.11, 47.22], [-5.37, 3.08, 47.22], [-8.19, 7.03, 44.89], [-9.14, 4.39, 44.89], [-8.19, 3.11, 42.56], [-5.37, 3.08, 42.56], [-8.19, 7.03, 40.23], [-9.14, 4.39, 40.23], [-8.42, 2.91, 37.97], [-5.58, 3.27, 38.14], [-7.48, 6.55, 34.64], [-9.05, 4.32, 35.65]], "relaxed_positions_A": [[-1.39, 6.91, 7.19], [-1.44, 3.0, 7.19], [-3.37, 7.8, 7.3], [-5.12, 3.89, 7.31], [-0.59, 1.15, 8.41], [-2.24, 5.06, 8.41], [-4.25, 4.34, 9.09], [-4.23, 0.43, 9.09], [-3.11, 2.39, 9.25], [-5.38, 6.3, 9.26], [-2.46, 7.55, 10.33], [-0.37, 3.63, 10.33], [-1.44, 5.57, 10.43], [-1.39, 1.66, 10.43], [-5.09, 0.9, 11.04], [-3.39, 4.81, 11.04], [-2.11, 2.05, 12.37], [-0.72, 5.96, 12.37], [-4.3, 2.69, 12.5], [-4.19, 6.61, 12.5], [-1.36, 4.28, 14.05], [-1.47, 0.37, 14.05], [-3.55, 4.93, 14.17], [-4.94, 1.01, 14.17], [-0.52, 6.1, 15.42], [-2.31, 2.19, 15.42], [-4.22, 1.35, 16.13], [-4.27, 5.27, 16.13], [-3.21, 7.21, 16.29], [-5.28, 3.3, 16.29], [-2.45, 4.62, 17.22], [-0.38, 0.71, 17.22], [-1.44, 2.66, 17.37], [-1.39, 6.57, 17.37], [-5.14, 5.74, 18.09], [-3.35, 1.83, 18.09], [-2.11, 6.91, 19.33], [-0.72, 3.0, 19.33], [-4.3, 7.56, 19.46], [-4.19, 3.65, 19.46], [-1.36, 1.32, 21.0], [-1.47, 5.23, 21.0], [-3.55, 1.97, 21.13], [-4.94, 5.88, 21.13], [-0.52, 3.14, 22.38], [-2.31, 7.05, 22.38], [-4.22, 6.22, 23.09], [-4.27, 2.31, 23.09], [-3.21, 4.26, 23.25], [-5.28, 0.34, 23.25], [-2.45, 1.66, 24.18], [-0.38, 5.58, 24.18], [-1.44, 7.52, 24.33], [-1.39, 3.61, 24.33], [-5.14, 2.78, 25.04], [-3.35, 6.69, 25.04], [-2.11, 3.95, 26.29], [-0.72, 0.04, 26.29], [-4.3, 4.6, 26.42], [-4.19, 0.69, 26.42], [-1.36, 6.18, 27.96], [-1.47, 2.27, 27.96], [-3.55, 6.83, 28.09], [-4.94, 2.92, 28.09], [-0.56, 0.14, 29.35], [-2.27, 4.03, 29.4], [-4.21, 3.19, 30.04], [-4.19, 7.18, 30.04], [-3.25, 1.28, 29.99], [-5.19, 5.16, 30.34], [-2.57, 6.34, 31.24], [-0.22, 2.72, 31.28], [-1.47, 4.48, 31.38], [-1.45, 0.71, 31.62], [-4.94, 7.8, 32.11], [-3.31, 3.44, 32.04], [-2.31, 1.1, 34.06], [-0.84, 5.11, 33.37], [-4.41, 1.93, 33.36], [-4.12, 5.86, 33.23], [-7.05, 6.91, 7.19], [-7.1, 3.0, 7.19], [-9.03, 7.8, 7.3], [-10.78, 3.89, 7.31], [-6.25, 1.15, 8.41], [-7.9, 5.06, 8.41], [-9.91, 4.34, 9.09], [-9.89, 0.43, 9.09], [-8.76, 2.39, 9.25], [-11.04, 6.3, 9.26], [-8.12, 7.55, 10.33], [-6.02, 3.63, 10.33], [-7.1, 5.57, 10.43], [-7.05, 1.66, 10.43], [-10.75, 0.9, 11.04], [-9.05, 4.81, 11.04], [-7.77, 2.05, 12.37], [-6.38, 5.96, 12.37], [-9.96, 2.69, 12.5], [-9.85, 6.61, 12.5], [-7.02, 4.28, 14.05], [-7.13, 0.37, 14.05], [-9.21, 4.93, 14.17], [-10.6, 1.01, 14.17], [-6.18, 6.1, 15.42], [-7.97, 2.19, 15.42], [-9.88, 1.35, 16.13], [-9.93, 5.27, 16.13], [-8.87, 7.21, 16.29], [-10.94, 3.3, 16.29], [-8.11, 4.62, 17.22], [-6.04, 0.71, 17.22], [-7.1, 2.66, 17.37], [-7.05, 6.57, 17.37], [-10.8, 5.74, 18.09], [-9.0, 1.83, 18.09], [-7.77, 6.91, 19.33], [-6.38, 3.0, 19.33], [-9.96, 7.56, 19.46], [-9.85, 3.65, 19.46], [-7.02, 1.32, 21.0], [-7.13, 5.23, 21.0], [-9.21, 1.97, 21.13], [-10.6, 5.88, 21.13], [-6.18, 3.14, 22.38], [-7.97, 7.05, 22.38], [-9.88, 6.22, 23.09], [-9.93, 2.31, 23.09], [-8.87, 4.26, 23.25], [-10.94, 0.34, 23.25], [-8.11, 1.66, 24.18], [-6.04, 5.58, 24.18], [-7.1, 7.52, 24.33], [-7.05, 3.61, 24.33], [-10.8, 2.78, 25.04], [-9.0, 6.69, 25.04], [-7.77, 3.95, 26.29], [-6.38, 0.04, 26.29], [-9.96, 4.6, 26.42], [-9.85, 0.69, 26.42], [-7.02, 6.18, 27.96], [-7.13, 2.27, 27.96], [-9.21, 6.83, 28.09], [-10.6, 2.92, 28.09], [-6.13, 0.11, 29.43], [-7.92, 4.07, 29.38], [-9.84, 3.27, 30.06], [-9.96, 7.34, 29.97], [-8.73, 1.33, 30.13], [-10.79, 5.29, 30.59], [-8.11, 6.48, 31.03], [-6.0, 2.56, 31.34], [-7.05, 4.54, 31.36], [-7.03, 0.56, 31.35], [-10.53, 7.86, 32.0], [-8.87, 3.52, 32.04], [-7.78, 0.55, 33.37], [-6.4, 5.35, 33.21], [-9.7, 1.84, 33.42], [-9.99, 5.79, 32.82], [-0.54, 0.33, 56.14], [-9.19, 0.5, 56.95], [-0.84, 4.68, 54.42], [-1.79, 2.03, 54.32], [-0.81, 0.72, 52.03], [-9.31, 0.69, 52.03], [-0.81, 4.63, 49.7], [-1.76, 1.99, 49.7], [-0.81, 0.72, 47.36], [-9.31, 0.69, 47.37], [-0.81, 4.63, 45.03], [-1.76, 1.99, 45.03], [-0.81, 0.72, 42.7], [-9.31, 0.69, 42.7], [-0.81, 4.63, 40.37], [-1.76, 1.99, 40.37], [-0.6, 0.56, 38.13], [-9.12, 0.37, 37.75], [-0.56, 4.52, 35.4], [-1.82, 1.97, 35.75], [-4.31, 5.54, 56.14], [-1.64, 5.72, 56.95], [-4.62, 2.07, 54.42], [-5.56, 7.25, 54.32], [-4.58, 5.93, 52.03], [-1.76, 5.9, 52.03], [-4.58, 2.02, 49.7], [-5.54, 7.21, 49.7], [-4.58, 5.93, 47.36], [-1.76, 5.9, 47.37], [-4.58, 2.02, 45.03], [-5.54, 7.21, 45.03], [-4.58, 5.93, 42.7], [-1.76, 5.9, 42.7], [-4.58, 2.02, 40.37], [-5.54, 7.21, 40.37], [-4.41, 5.91, 38.19], [-1.63, 5.75, 37.87], [-4.47, 2.02, 36.67], [-5.04, 7.27, 35.87], [-8.08, 2.93, 56.14], [-5.41, 3.11, 56.95], [-8.39, 7.29, 54.42], [-9.33, 4.64, 54.32], [-8.36, 3.33, 52.03], [-5.54, 3.3, 52.03], [-8.36, 7.24, 49.7], [-9.31, 4.6, 49.7], [-8.36, 3.33, 47.36], [-5.54, 3.3, 47.37], [-8.36, 7.24, 45.03], [-9.31, 4.6, 45.03], [-8.36, 3.33, 42.7], [-5.54, 3.3, 42.7], [-8.36, 7.24, 40.37], [-9.31, 4.6, 40.37], [-8.69, 3.11, 38.1], [-5.87, 3.54, 38.38], [-7.44, 6.62, 34.66], [-9.01, 4.36, 35.62]], "largest_force_eV_per_A": 0.044}, "notes_on_the_results": {"warnings": ["r²SCAN inverts InSb's bands, at least with spin–orbit coupling, so its shifts are those of its p and s levels at Γ, which were told apart once beforehand. Its edges are less sure for that.", "The joined cell has rearranged, moving an atom of In in InSb by 1.5 Å, and another search could end elsewhere."]}, "run_times": ["structure search with the learned potential PET-MAD and D3 (220 atoms): 1,021 s on 16 vCPUs (AMD EPYC).", "r²SCAN+rVV10 potentials and edges of a bulk crystal in our DFT code, 2 runs (2 to 20 atoms): 5 to 25 s each on 16 vCPUs (AMD EPYC, Intel Xeon).", "HSE06 band edges of a bulk crystal in our DFT code (20 atoms): 13 s on 60 vCPUs (AMD EPYC).", "HSE06 band edges of a bulk crystal in our DFT code (2 atoms): 6 s on 16 vCPUs (AMD EPYC).", "r²SCAN+rVV10 relaxation of a slab in our DFT code, 3 runs (60 to 220 atoms): 42 to 997 s each on 16 vCPUs (Intel Xeon).", "r²SCAN+rVV10 single point of a slab in our DFT code (220 atoms): 232 s on 60 vCPUs (Intel Xeon).", "r²SCAN+rVV10 single point of a slab in our DFT code, 2 runs (60 to 160 atoms): 120 to 222 s each on 16 vCPUs (Intel Xeon)."]}